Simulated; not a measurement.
{"formula": "Sb2OTe2", "space_group": "C2/m", "property": "Seebeck coefficient against doping and temperature", "of": {"carriers": "holes"}, "method": {"name": "Boltzmann equation at a constant relaxation time, on r²SCAN's bands with spin–orbit coupling and without rVV10", "program": "The DFT code and BoltzTraP2 26.3.1", "known_error": "In our tests on 18 doped crystals with gaps under 1 eV in r²SCAN, it missed 76 measured coefficients by 24 μV/K in the median, and nine in ten by under 100. Our checks add no k-points between the lines that a note describes, so a value can occasionally be off by several times what they show, above all where many bands cross near an edge, as in a supercell."}, "notes": ["The undoped values hang on the gap, and the coefficient above all on the assumption that electrons and holes have the same relaxation time.", "Each mass is that of one parabolic band with as many holes and the same conductivity or Seebeck coefficient. Those are of the holes alone, and count the undoped crystal's own among them.", "While one sign of carrier conducts, the coefficient depends on how the relaxation time changes with energy, and not on its length. The second set of values has scattering in proportion to the density of states, which in doped crystals missed measurements by more, nearly always falling short, and sometimes had the wrong sign.", "The highest power factor is sought among the dopings of 10¹⁷ to 10²¹ per cm³ that give the coefficient the carriers' own sign, and leave the Fermi level within 0.5 eV of the gap.", "Doping only moves the Fermi level in the static crystal's bands, which is crude at 10²¹ per cm³. Phonon drag and polarons are left out, and whether the crystal can be so doped or so heated isn't calculated.", "The remaining notes are on the crystal's structure and ground state.", "The ground state's two gaps alone don't show whether spin–orbit coupling has inverted the bands.", "Without spin–orbit coupling, a narrow gap in r²SCAN+rVV10 of a compound of Sb, Te, Hg or Tl can be too wide as well as too narrow."], "caution": "Some of these results are doubtful; see the notes after them.", "values": {"net_doping_per_cm3": [1e+18, 1e+19, 1e+20, 1e+21], "seebeck_coefficient_microvolt_per_K": {"300 K": [-2, 343, 200, 46], "600 K": [-97, -53, 190, 82], "900 K": [-90, -80, 27, 106]}, "seebeck_coefficient_with_scattering_by_density_of_states_microvolt_per_K": {"300 K": [-118, 233, 129, 21], "600 K": [-206, -186, 62, 49], "900 K": [-196, -194, -148, 52]}, "seebeck_coefficient_by_axis_microvolt_per_K": {"best conducting": {"300 K": [-292, 388, 206, 34], "600 K": [-279, -263, 241, 64], "900 K": [-228, -229, -87, 86]}, "second": {"300 K": [270, 355, 192, 63], "600 K": [285, 260, 255, 104], "900 K": [252, 248, 56, 138]}, "third": {"300 K": [287, -215, 142, 119], "600 K": [144, 185, -297, 153], "900 K": [130, 142, 212, 64]}}, "conductivity_over_relaxation_time_1e18_per_ohm_m_s": {"300 K": [0.19, 0.49, 4.3, 32], "600 K": [2.9, 2.7, 4.2, 29], "900 K": [8.0, 7.8, 7.3, 25]}, "conductivity_over_relaxation_time_by_axis_1e18_per_ohm_m_s": {"best conducting": {"300 K": [0.28, 0.88, 8.4, 59], "600 K": [5.5, 4.7, 7.4, 50], "900 K": [16, 15, 10, 40]}, "second": {"300 K": [0.16, 0.5, 4.3, 36], "600 K": [1.7, 2.0, 4.0, 33], "900 K": [4.0, 4.2, 6.1, 31]}, "third": {"300 K": [0.13, 0.082, 0.27, 2.1], "600 K": [1.4, 1.5, 1.3, 2.7], "900 K": [3.9, 4.0, 5.5, 3.5]}}, "undoped_seebeck_coefficient_microvolt_per_K": {"300 K": -143, "600 K": -101, "900 K": -91}, "undoped_seebeck_coefficient_with_scattering_by_density_of_states_microvolt_per_K": {"300 K": -223, "600 K": -207, "900 K": -196}, "undoped_seebeck_coefficient_by_axis_microvolt_per_K": {"best conducting": {"300 K": -429, "600 K": -280, "900 K": -228}, "second": {"300 K": 392, "600 K": 286, "900 K": 252}, "third": {"300 K": 179, "600 K": 139, "900 K": 129}}, "undoped_conductivity_over_relaxation_time_1e18_per_ohm_m_s": {"300 K": 0.2, "600 K": 2.9, "900 K": 8.0}, "undoped_conductivity_over_relaxation_time_by_axis_1e18_per_ohm_m_s": {"best conducting": {"300 K": 0.36, "600 K": 5.6, "900 K": 16}, "second": {"300 K": 0.13, "600 K": 1.7, "900 K": 4.0}, "third": {"300 K": 0.11, "600 K": 1.4, "900 K": 3.9}}, "undoped_carriers_of_each_sign_per_cm3": {"300 K": 1.4e+18, "600 K": 2.3e+19, "900 K": 7.1e+19}, "fermi_level_below_the_valence_band_top_eV": {"300 K": [-0.08, -0.04, 0.03, 0.17], "600 K": [-0.11, -0.09, -0.02, 0.16], "900 K": [-0.13, -0.12, -0.07, 0.13]}, "conductivity_mass_in_electron_masses": {"300 K": [0.61, 0.61, 0.66, 0.87], "600 K": [0.76, 0.76, 0.78, 0.99], "900 K": [0.92, 0.92, 0.94, 1.1]}, "seebeck_mass_in_electron_masses": {"300 K": [2.0, 2.0, 2.1, 1.6], "600 K": [1.8, 1.8, 1.8, 1.4], "900 K": [1.6, 1.6, 1.6, 1.4]}, "highest_power_factor_over_relaxation_time_1e10_W_per_m_K2_s": {"300 K": 18, "600 K": 30, "900 K": 30}, "doping_at_that_power_factor_per_cm3": {"300 K": 2e+20, "600 K": 4e+20, "900 K": 7e+20}, "seebeck_coefficient_at_that_power_factor_microvolt_per_K": {"300 K": 160, "600 K": 154, "900 K": 126}, "gap_of_these_bands_eV": 0.18}, "structure": {"cell": {"a": 12.039, "b": 4.227, "c": 11.207, "beta": 103.61}, "sites": [["Sb", "4i", 0.1138, 0, 0.3781], ["Sb", "4i", 0.2087, 0, 0.8801], ["O", "4i", 0.2591, 0, 0.0641], ["Te", "4i", 0.351, 0, 0.4078], ["Te", "4i", 0.4268, 0, 0.8213]], "relaxed_in": "r²SCAN+rVV10", "starting_structure": "a guess, made by putting other elements into another crystal's structure, and relaxing or resizing it with learned potentials"}, "ground_state": {"method": "r²SCAN+rVV10", "program": "dft", "energy_above_hull_meV_per_atom": 50, "magnetic_order": "none"}, "notes_on_the_results": {"notes": ["The undoped crystal's own electrons and holes change the coefficient by 10 μV/K or more up to 10¹⁹ per cm³ at 300 K, up to 10²⁰ at 600 K and up to 10²⁰ at 900 K, and the second set's often at heavier doping and lower temperature too. Those values, of which some even have their sign reversed, hang on the gap, and on giving electrons and holes the same relaxation time. r²SCAN usually makes a gap too narrow. HSE06 gives these bands a gap of 0.35 eV.", "The bands have a gap of 0.18 eV, against a gap of 0.21 eV without spin–orbit coupling.", "Within 0.3 eV of their top, the valence bands have maxima at a point near k = (1, 0.1, 0) (2 valleys), at a point near k = (0.84, 0.22, −0.42) (2 valleys, 0.14 eV lower) and at the zone-boundary point k = (1, 0, 0) (one valley, 0.26 eV lower). Here k is in the reciprocal axes of the conventional cell. Valleys with a barrier of under 15 meV between them count as one. Where two bands cross, the interpolation can make the crossing look like a valley.", "The sums count the calculated bands' states within 1.2 eV of the band edges, with BoltzTraP2's limit on the Fermi function's argument (fd._FD_XMAX) set to 60. For the second set, our script finds the mean squared velocity at each energy in bins of 0.005 meV, on up to eight randomly shifted k-meshes.", "BoltzTraP2 interpolated the bands from 1,768 k-points that symmetry leaves distinct, and misses further points near the edges by about 1 meV. The crystal's lattice planes lie up to 10.9 Å apart, so each k-point near a band edge was put on a line of 16 across the zone, at right angles to those planes. As a check, the sums were repeated with lines of half as many, and with a Fourier series that is smoother from one line to the next, and on a coarser mesh of the interpolated bands, each time with other random shifts. That changes the given tables of Seebeck coefficients and conductivities by 2% or less, with a coefficient's size taken as at least 86 μV/K and at most 500.", "The values without an axis are for grains of all orientations side by side. In so low a symmetry the axes are the conductivity's principal ones, which are found anew at each doping and temperature. It can conduct under 5% as well along the third as it does at best, so the coefficient there is of little use, and a few carriers of the other sign can set it."]}, "run_times": {"this_property": ["r²SCAN single point, 2 runs (10 atoms): 10 s (36 k-points) and 22 s (150 k-points) on 4 vCPUs (AMD EPYC).", "r²SCAN single point with band energies, 2 runs (10 atoms, 96 k-points): 9 s (bands at 51 k-points) and 17 s (bands at 159 k-points) on 16 vCPUs (AMD EPYC).", "r²SCAN+SOC single point with band energies, 4 runs (10 atoms, 80 k-points): from 62 s (bands at 48 k-points) to 2.3 min (bands at 187 k-points) on 16 vCPUs (Intel Xeon), summing to 6.5 min.", "r²SCAN+SOC single point with band energies, 5 runs (10 atoms, 80 k-points, bands at 211 k-points): 1.8 to 8.4 min each on 16 vCPUs (Intel Xeon), summing to 18 min.", "BoltzTraP2, band interpolation and Boltzmann transport, 4 runs (10 atoms, 7 bands): from 38 s (1,140 irreducible k-points) to 98 s (1,768 irreducible k-points) on 4 vCPUs (AMD EPYC), summing to 4.5 min.", "BoltzTraP2, band interpolation and search for valleys (10 atoms, 7 bands, 719 irreducible k-points): 17 s on 4 vCPUs (Intel Xeon).", "Together these used 7.1 vCPU-hours."]}}